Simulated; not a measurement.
{"series": "Selective deposition: each precursor on a layer of SiMe₃(NMe₂) [(dimethylamino)trimethylsilane] on bare amorphous HfO₂", "what_changes": "the precursor", "about": "These values are gathered from the members' own records, and the series may have further members that aren't given here. A pair of members is compared in the methods that have both. The methods disagree on it if two put it in opposite orders, each by more than any stated margin, and it's otherwise too close to tell if one is within that margin. Signs are counted likewise. A percentage is null where the mean size is within the margin. Agreement between methods doesn't show that they're right.", "quantities": [{"quantity": "the whole precursor's adsorption energy on the full layer, in eV", "methods_and_checks": ["Plane-wave PAW DFT on slabs in the DFT code. Learned potentials proposed the structures, r²SCAN+rVV10 converged them, and any other method is a single point on those. Energies have no zero-point terms. Each member has the fastest of its searched reactions, by transition-state theory at 250 °C and 10 Pa, so the sort can change along the series. A product can fall back until its by-product leaves, or until a further step uses it up, which is assumed to take a second. An H atom that splits off an arriving molecule on a metal is assumed not to return. The layer is one packing in a small periodic cell, on an ideal slab, and a missing molecule repeats in every cell. A real layer has a range of gaps, and boundaries and dirt, and can spread aside to make room. A co-reactant can also change it, as by hydrolysing a silane's remaining ligands. So these numbers don't say whether a real film grows. No barrier in a layer has been checked against a measurement. Forty cases on layers were searched again, from another seed and with twice the effort. In r²SCAN+rVV10, 76 bound states moved by 0.06 eV on average (5% of the binding), and three were lower by 0.2 to 0.9 eV. 126 reactions' tops moved by 0.15 eV (13% of their mean distance from the gas's level): 12 were lower by 0.2 to 1.3 eV, and 14 higher by 0.2 to 1.0. So the fastest rate at 250 °C moved over a hundredfold on 17 of 75 faces. Both searches share their potentials and their rules for sites, and can miss the same path. These are calculated steps on ideal slabs, and no forecast of whether or where a film grows, even where the methods agree. A rule that we built on such steps called 22 of 50 published cases of selective deposition rightly (44%), where always saying “no selectivity” gets 25."], "members": [{"member": "Hf(NMe₂)₄ [tetrakis(dimethylamido)hafnium]", "r²SCAN+rVV10": -2.08, "rev-vdW-DF2": -1.45, "optB88-vdW": -1.94, "HSE06-D3(BJ)": -2.11, "ωB97M-V": -2.38}, {"member": "HfCl₄ [hafnium tetrachloride]", "r²SCAN+rVV10": -3.07, "rev-vdW-DF2": -2.61, "optB88-vdW": -2.9, "HSE06-D3(BJ)": -3.46, "ωB97M-V": -3.45}, {"member": "MoO₂Cl₂ [dichlorodioxomolybdenum]", "r²SCAN+rVV10": -1.62, "rev-vdW-DF2": -1.27, "optB88-vdW": -1.49, "HSE06-D3(BJ)": -1.78}, {"member": "Ru(tmm)(CO)₃ [tricarbonyl(trimethylenemethane)ruthenium]", "r²SCAN+rVV10": -1.03, "rev-vdW-DF2": -0.85, "optB88-vdW": -1.19, "HSE06-D3(BJ)": -1.12, "ωB97M-V": -1.04}]}, {"quantity": "the energy of the fastest reaction's top on the full layer, from the reactants, in eV"}]}